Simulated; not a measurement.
{"series": "Pairs of a vacancy of O with a defect on a site of Ge in rutile GeO2, at the charge -1", "what_changes": "the partner", "about": "These values are gathered from the members' own records, and the series may have further members that aren't given here. A pair of members is compared in the methods that have both. The methods disagree on it if two put it in opposite orders, each by more than any stated margin, and it's otherwise too close to tell if one is within that margin. Signs are counted likewise. A percentage is null where the mean size is within the margin. Agreement between methods doesn't show that they're right.", "quantities": [{"quantity": "the relaxation volume with the Fermi level tied to the valence band's edge, in Å³", "methods_and_checks": ["Plane-wave PAW DFT, from supercells' stresses, with each method on its own lattice. Against measurements, and as a share of their mean size, HSE06 missed the volumes of 12 dopants in Si, Ge, GaAs and diamond by 20% on average, the pressure shifts of 16 levels in Si, Ge, GaAs and InP by 19%, and the traceless dipoles of 6 defects in Si and diamond by 26%, with every clear sign right. Most of those levels' shifts are largely the band's own. No other host was checked, and so no oxide or nitride."], "members": [{"member": "Al on a site of Ge", "HSE06": 1.9, "DD-r²SCAN": 1.3, "r²SCAN": 2.0}, {"member": "As on a site of Ge", "HSE06": 6.8, "DD-r²SCAN": 6.3, "r²SCAN": 7.0}, {"member": "Ga on a site of Ge", "HSE06": 4.1, "DD-r²SCAN": 3.4, "r²SCAN": 4.1}, {"member": "a vacancy of Ge", "HSE06": 5.9, "DD-r²SCAN": 5.1, "r²SCAN": 4.2}], "agreement": {"margin": 0.7, "all methods": {"on_each_member's_sign": {"agree": 4, "disagree": 0}, "on_each_pair's_order": {"agree": 5, "disagree": 0, "too_close_to_tell": 1}}, "DD-r²SCAN against HSE06": {"on_each_member's_sign": {"agree": 4, "disagree": 0}, "on_each_pair's_order": {"agree": 6, "disagree": 0}, "mean_difference": -0.65, "mean_absolute_difference_as_percent_of_the_mean_size": 13.9, "mean_absolute_difference_in_changes_between_members_as_percent_of_their_mean_size": 6.1}, "r²SCAN against HSE06": {"on_each_member's_sign": {"agree": 4, "disagree": 0}, "on_each_pair's_order": {"agree": 5, "disagree": 0, "too_close_to_tell": 1}, "mean_difference": -0.35, "mean_absolute_difference_as_percent_of_the_mean_size": 10.7, "mean_absolute_difference_in_changes_between_members_as_percent_of_their_mean_size": 35.2}}}]}